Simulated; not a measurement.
{"formula": "Ba7Nb(BO3)6", "space_group": "R-3", "property": "surface energy and band edges", "of": {"face": "(1 0 -1 1)", "terminations": ["BO, with BaO2 at 0.39 Å beneath it as cut", "Ba, with 2 O at 0.36 Å beneath it as cut"]}, "method": {"name": "r²SCAN on a slab", "program": "dft"}, "notes": ["The cut breaks 15.3 Ba–O (2.62 to 3.15 Å) and 1.5 B–O (1.42 Å) bonds per nm², for the two new faces together.", "The slab's two sides differ, so its energy and stress are their means, and any pair of numbers is in the order of the terminations.", "The slab is bare and stoichiometric. A learned potential (PET-OMat) chose its cut.", "The remaining notes are on the crystal's structure and ground state.", "r²SCAN can choose the wrong magnetic order, or give one to a crystal that really has none."], "caution": "Some of these results are doubtful; see the notes after them.", "structure": {"cell": {"a": 13.136, "c": 9.599}, "sites": [["Ba", "3a", 0, 0, 0], ["Ba", "18f", 0.0384, 0.4677, 0.3057], ["Nb", "3b", 0, 0, 0.5], ["B", "18f", 0.0582, 0.1936, 0.2513], ["O", "18f", -0.0043, 0.7468, 0.7949], ["O", "18f", 0.0377, 0.1502, 0.3899], ["O", "18f", 0.0417, 0.8656, 0.1717]], "relaxed_in": "r²SCAN", "starting_structure": "a guess, made by putting other elements into another crystal's structure, and relaxing or resizing it with learned potentials", "slab": {"atoms": 96, "thickness_A": 22.0, "surface_cell": {"a": 8.23, "b": 8.23, "gamma": 105.9}}}, "values": {"mean_surface_energy_J_per_m2": null, "ionisation_energy_eV": null, "electron_affinity_eV": null}, "ground_state": {"method": "r²SCAN", "program": "dft", "energy_above_hull_meV_per_atom": 9, "magnetic_order": "ferromagnetic", "kind_of_order_is_decided_in_this_method": false}, "notes_on_the_results": {"notes": ["As cut, the slab has an electric field inside, from a polar cut or from charge that passes between its sides, and it wasn't relaxed. Another termination of this face needn't have one. Such a field tilts a slab's levels, and makes its energy depend on its thickness. So its figures are unreliable, and none is given as a value.", "The remaining notes are on the crystal's structure and ground state.", "The magnetic order is undecided, since the lowest states are too close to rank with confidence. The spins lie 8.2 Å or more apart and hardly couple, so they would be paramagnetic at all but the lowest temperatures.", "Without a U, the gap in r²SCAN of a compound with moments on an open d shell can be several times too narrow."], "on_the_method": {"known_error": "None applies, since it gives no value."}}, "run_times": {"this_property": ["The learned potential PET-OMat, first guess at the structure, which DFT may not use (32 atoms): 17 s on 4 vCPUs (Intel Xeon).", "The learned potential PET-OMat, screening and relaxations of candidate slabs, 7 runs: from 11 s (at most 96 atoms) to 16 min (at most 200 atoms, 8 faces) on 16 vCPUs (AMD EPYC), summing to 44 min.", "r²SCAN single point, 18 runs (spin-polarised): from 15 s (32 atoms, 81 k-points) to 14 min (96 atoms, 49 k-points, cell with vacuum) on 16 vCPUs, summing to 73 min.", "r²SCAN single point, 2 runs (160 atoms, 36 k-points, spin-polarised, cell with vacuum): 18 to 21 min each on 32 vCPUs (Intel Xeon).", "r²SCAN relaxation in a fixed cell, 7 runs (spin-polarised, cell with vacuum): from 5.3 min (160 atoms, 6 k-points, 10 steps) to 8.4 min (192 atoms, 6 k-points, 8 steps) on 16 vCPUs (AMD EPYC), summing to 46 min.", "r²SCAN single point with band energies, 4 runs (spin-polarised): from 8 s (32 atoms, 3×3×3 k-mesh, bands at 1 k-point) to 19 min (192 atoms, 6 k-points, bands at 14 k-points, cell with vacuum) on 16 vCPUs, summing to 26 min.", "HSE06 single point with band energies (32 atoms, 3×3×3 k-mesh, bands at 3 k-points, spin-polarised): 91 s on 16 vCPUs (AMD EPYC).", "HSE06 single point, 2 runs (4 k-points, spin-polarised, cell with vacuum): 13 min (96 atoms) and 25 min (128 atoms) on 16 vCPUs (AMD EPYC).", "Together these used 82 vCPU-hours.", "These runs were for 6 cuts of its faces together."]}}